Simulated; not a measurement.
{"series": "Paramagnetic pairs with Mg on a site of B in bulk hexagonal BN, at the charge -1", "what_changes": "its partner (a small v is a vacancy)", "about": "These values are gathered from the members' own records, and the series may have further members that aren't given here. A pair of members is compared in the methods that have both. The methods disagree on it if two put it in opposite orders, each by more than any stated margin, and it's otherwise too close to tell if one is within that margin. Signs are counted likewise. A percentage is null where the mean size is within the margin. Agreement between methods doesn't show that they're right.", "quantities": [{"quantity": "the principal hyperfine coupling of ¹¹B, for the shell and along the axis where it's largest in HSE06, in MHz", "methods_and_checks": ["These are calculated by DFT in VASP, in HSE06, a dielectric-dependent PBE0, r²SCAN and PBEsol, all at HSE06's static structure, with no spin–orbit coupling. Even in the hybrids, a small isotropic part can be off by tens of per cent or more for that reason, as each record's tests on radicals show. Each cell has one k-point. For the same spin density a coupling goes as 1/S. Against measured couplings, HSE06's median error in size was 7% for nuclei other than transition-metal guests' own, which passed our check, and 39% for those, which missed it: d³ and d⁵ ions were too small, and the d⁷ and d⁸ ions of Co, Ni and Cu too large."], "members": [{"member": "C_B, S = 1/2", "note": "never the lowest charge", "HSE06": 22.9, "DD-PBE0": 23.4, "r²SCAN": 32.4, "PBEsol": 17.5}, {"member": "H_i, S = 1/2", "note": "never the lowest charge", "HSE06": 130.0, "DD-PBE0": 130.0, "r²SCAN": 158.0, "PBEsol": 109.0}, {"member": "Mg_B, S = 1/2", "note": "never the lowest charge", "HSE06": -35.6, "DD-PBE0": -35.9, "r²SCAN": -40.5, "PBEsol": -27.3}, {"member": "O_N, S = 1/2", "HSE06": 132.0, "DD-PBE0": 132.0, "r²SCAN": 159.0, "PBEsol": 111.0}, {"member": "v_N, S = 1/2", "HSE06": 49.9, "DD-PBE0": 50.0, "r²SCAN": 70.7, "PBEsol": 45.9}], "agreement": {"margin": 1.0, "all methods": {"on_each_member's_sign": {"agree": 5, "disagree": 0}, "on_each_pair's_order": {"agree": 9, "disagree": 0, "too_close_to_tell": 1}}, "DD-PBE0 against HSE06": {"on_each_member's_sign": {"agree": 5, "disagree": 0}, "on_each_pair's_order": {"agree": 10, "disagree": 0}, "mean_difference": 0.06, "mean_absolute_difference_as_percent_of_the_mean_size": 0.2, "mean_absolute_difference_in_changes_between_members_as_percent_of_their_mean_size": 0.4}, "r²SCAN against HSE06": {"on_each_member's_sign": {"agree": 5, "disagree": 0}, "on_each_pair's_order": {"agree": 9, "disagree": 0, "too_close_to_tell": 1}, "mean_difference": 16.1, "mean_absolute_difference_as_percent_of_the_mean_size": 24.4, "mean_absolute_difference_in_changes_between_members_as_percent_of_their_mean_size": 18.8}, "PBEsol against HSE06": {"on_each_member's_sign": {"agree": 5, "disagree": 0}, "on_each_pair's_order": {"agree": 10, "disagree": 0}, "mean_difference": -8.62, "mean_absolute_difference_as_percent_of_the_mean_size": 16.1, "mean_absolute_difference_in_changes_between_members_as_percent_of_their_mean_size": 17.1}}}, {"quantity": "the principal hyperfine coupling of ¹⁴N, for the shell and along the axis where it's largest in HSE06, in MHz", "methods_and_checks": ["These are calculated by DFT in VASP, in HSE06, a dielectric-dependent PBE0, r²SCAN and PBEsol, all at HSE06's static structure, with no spin–orbit coupling. Even in the hybrids, a small isotropic part can be off by tens of per cent or more for that reason, as each record's tests on radicals show. Each cell has one k-point. For the same spin density a coupling goes as 1/S. Against measured couplings, HSE06's median error in size was 7% for nuclei other than transition-metal guests' own, which passed our check, and 39% for those, which missed it: d³ and d⁵ ions were too small, and the d⁷ and d⁸ ions of Co, Ni and Cu too large."], "members": [{"member": "C_B, S = 1/2", "note": "never the lowest charge", "HSE06": -6.26, "DD-PBE0": -6.44, "r²SCAN": -4.92, "PBEsol": -4.03}, {"member": "H_i, S = 1/2", "note": "never the lowest charge", "HSE06": 23.5, "DD-PBE0": 23.7, "r²SCAN": 25.5, "PBEsol": 20.8}, {"member": "Mg_B, S = 1/2", "note": "never the lowest charge", "HSE06": 108.0, "DD-PBE0": 109.0, "r²SCAN": 128.0, "PBEsol": 87.6}, {"member": "O_N, S = 1/2", "HSE06": 23.0, "DD-PBE0": 23.2, "r²SCAN": 25.0, "PBEsol": 20.2}, {"member": "v_N, S = 1/2", "HSE06": 4.88, "DD-PBE0": 4.88, "r²SCAN": 5.02, "PBEsol": 4.73}], "agreement": {"margin": 1.0, "all methods": {"on_each_member's_sign": {"agree": 5, "disagree": 0}, "on_each_pair's_order": {"agree": 9, "disagree": 0, "too_close_to_tell": 1}}, "DD-PBE0 against HSE06": {"on_each_member's_sign": {"agree": 5, "disagree": 0}, "on_each_pair's_order": {"agree": 9, "disagree": 0, "too_close_to_tell": 1}, "mean_difference": 0.244, "mean_absolute_difference_as_percent_of_the_mean_size": 1.0, "mean_absolute_difference_in_changes_between_members_as_percent_of_their_mean_size": 1.0}, "r²SCAN against HSE06": {"on_each_member's_sign": {"agree": 5, "disagree": 0}, "on_each_pair's_order": {"agree": 9, "disagree": 0, "too_close_to_tell": 1}, "mean_difference": 5.1, "mean_absolute_difference_as_percent_of_the_mean_size": 15.4, "mean_absolute_difference_in_changes_between_members_as_percent_of_their_mean_size": 16.3}, "PBEsol against HSE06": {"on_each_member's_sign": {"agree": 5, "disagree": 0}, "on_each_pair's_order": {"agree": 9, "disagree": 0, "too_close_to_tell": 1}, "mean_difference": -4.76, "mean_absolute_difference_as_percent_of_the_mean_size": 17.1, "mean_absolute_difference_in_changes_between_members_as_percent_of_their_mean_size": 19.4}}}]}